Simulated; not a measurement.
{"series": "Interstitials diffusing along the coincidence interface of Si-terminated CoSi2(111) with β-Si3N4(0001)", "what_changes": "the moving element", "about": "These values are gathered from the members' own records, and the series may have further members that aren't given here. A pair of members is compared in the methods that have both. The methods disagree on it if two put it in opposite orders, each by more than any stated margin, and it's otherwise too close to tell if one is within that margin. Signs are counted likewise. A percentage is null where the mean size is within the margin. Agreement between methods doesn't show that they're right.", "quantities": [{"quantity": "migration barrier in the easiest direction, in eV", "methods_and_checks": ["r²SCAN forms and saddles in the DFT code, from a learned potential's search, with the other methods as single points on those structures, scaled to their own lattices. They're at 0 K, with one defect in a small periodic cell. Each migration barrier counts from the lowest state in its own cell, so an interface that binds the mover can have a higher one than the crystal and still carry more. A migration barrier leaves out the cost of forming the defect. Antisites weren't sought beside a guest, while one of the host's own defects stands for any small group that was found with that atom less or more. Guests weren't tried inside the liner or cap. This sort missed its lab check, of activation energies along wires' interfaces. Differences between liners or caps were off by 0.39 eV, or 128% of their measured size. Real liners and caps are often amorphous, and ours are crystals. "], "members": [{"member": "H as an interstitial", "note": "This cell is only 7.5 Å wide, so its energies depend on the coverage. ", "r²SCAN": 1.46, "PBEsol": 1.36, "RPBE": 1.25}, {"member": "B as an interstitial", "note": "At the interface its lowest form is B on Co and what that has displaced, which in r²SCAN is 0.36 eV under the lowest listed one with no antisite. In the perfect crystal its lowest form is B on Co and what that has displaced, which in r²SCAN is 1.61 eV under the lowest listed one with no antisite. For B as an interstitial, at the interface: its lowest form has an atom on another element's site, and might come apart. Such forms weren't sought systematically, so other cells may have one that was missed. In r²SCAN, at the relaxations' settings, it lies 0.28 eV under the lowest relaxed form with none, from which its barriers would be that much lower. Its routes don't pass that form, so its barriers assume equilibrium between the forms, and leaving it may take more. For B as an interstitial, at the interface: its lowest form also has Co of the clean cell over 0.7 Å from any site, as when the guest pushes an atom aside or takes its place, or the other material flexes. This cell is only 7.5 Å wide, so its energies depend on the coverage. ", "r²SCAN": 1.4, "PBEsol": 1.41, "RPBE": 1.03}, {"member": "C as an interstitial", "note": "In the perfect crystal its lowest form is C on Co and what that has displaced, which in r²SCAN is 0.90 eV under the lowest listed one with no antisite. This cell is only 7.5 Å wide, so its energies depend on the coverage. ", "r²SCAN": 1.62, "PBEsol": 1.45, "RPBE": 1.46}, {"member": "N as an interstitial", "note": "This cell is only 7.5 Å wide, so its energies depend on the coverage. ", "r²SCAN": 2.22, "PBEsol": 1.93, "RPBE": 1.98}, {"member": "O as an interstitial", "note": "This cell is only 7.5 Å wide, so its energies depend on the coverage. ", "r²SCAN": 2.95, "PBEsol": 2.58, "RPBE": 2.58}, {"member": "F as an interstitial", "note": "This cell is only 7.5 Å wide, so its energies depend on the coverage. ", "r²SCAN": 1.48, "PBEsol": 1.28, "RPBE": 1.31}, {"member": "the Si interstitial", "note": "At the interface its lowest form is Si on Co and what that has displaced, which in r²SCAN is 0.65 eV under the lowest listed one with no antisite. In the perfect crystal its lowest form is Si on Co and what that has displaced, which in r²SCAN is 0.97 eV under the lowest listed one with no antisite. For the Si interstitial, at the interface: its lowest form has an atom on another element's site, and might come apart. This cell is only 7.5 Å wide, so its energies depend on the coverage. ", "r²SCAN": 2.43, "PBEsol": 2.32, "RPBE": 2.05}, {"member": "the Co interstitial", "note": "For the Co interstitial, at the interface: the final single point at its highest point along [-101] is magnetic, which lowers it by 0.07 eV in r²SCAN, and it wasn't relaxed in that state. This cell is only 7.5 Å wide, so its energies depend on the coverage. ", "r²SCAN": 2.5, "PBEsol": 2.45, "RPBE": 2.23}], "agreement": {"margin": 0.05, "all methods": {"on_each_member's_sign": {"agree": 8, "disagree": 0}, "on_each_pair's_order": {"agree": 24, "disagree": 2, "too_close_to_tell": 2}}, "PBEsol against r²SCAN": {"on_each_member's_sign": {"agree": 8, "disagree": 0}, "on_each_pair's_order": {"agree": 24, "disagree": 1, "too_close_to_tell": 3}, "mean_difference": -0.16, "mean_absolute_difference_as_percent_of_the_mean_size": 8.1, "mean_absolute_difference_in_changes_between_members_as_percent_of_their_mean_size": 21.6}, "RPBE against r²SCAN": {"on_each_member's_sign": {"agree": 8, "disagree": 0}, "on_each_pair's_order": {"agree": 27, "disagree": 0, "too_close_to_tell": 1}, "mean_difference": -0.271, "mean_absolute_difference_as_percent_of_the_mean_size": 13.5, "mean_absolute_difference_in_changes_between_members_as_percent_of_their_mean_size": 15.6}}}, {"quantity": "segregation energy of the lowest state, in eV (negative where it's bound)", "methods_and_checks": ["r²SCAN forms and saddles in the DFT code, from a learned potential's search, with the other methods as single points on those structures, scaled to their own lattices. They're at 0 K, with one defect in a small periodic cell. Each migration barrier counts from the lowest state in its own cell, so an interface that binds the mover can have a higher one than the crystal and still carry more. A migration barrier leaves out the cost of forming the defect. Antisites weren't sought beside a guest, while one of the host's own defects stands for any small group that was found with that atom less or more. Guests weren't tried inside the liner or cap. This sort missed its lab check, of activation energies along wires' interfaces. Differences between liners or caps were off by 0.39 eV, or 128% of their measured size. Real liners and caps are often amorphous, and ours are crystals. "], "members": [{"member": "H as an interstitial", "note": "This cell is only 7.5 Å wide, so its energies depend on the coverage. ", "r²SCAN": -1.55, "PBEsol": -1.41, "RPBE": -1.31}, {"member": "B as an interstitial", "note": "At the interface its lowest form is B on Co and what that has displaced, which in r²SCAN is 0.36 eV under the lowest listed one with no antisite. In the perfect crystal its lowest form is B on Co and what that has displaced, which in r²SCAN is 1.61 eV under the lowest listed one with no antisite. For B as an interstitial, at the interface: its lowest form has an atom on another element's site, and might come apart. Such forms weren't sought systematically, so other cells may have one that was missed. In r²SCAN, at the relaxations' settings, it lies 0.28 eV under the lowest relaxed form with none, from which its barriers would be that much lower. Its routes don't pass that form, so its barriers assume equilibrium between the forms, and leaving it may take more. For B as an interstitial, at the interface: its lowest form also has Co of the clean cell over 0.7 Å from any site, as when the guest pushes an atom aside or takes its place, or the other material flexes. For B as an interstitial, in the perfect crystal: its lowest form has an atom on another element's site, and might come apart. Such forms weren't sought systematically, so other cells may have one that was missed. In r²SCAN, at the relaxations' settings, it lies 1.57 eV under the lowest relaxed form with none, from which its barriers would be that much lower. Its routes don't pass that form, so its barriers assume equilibrium between the forms, and leaving it may take more. For B as an interstitial, in the perfect crystal: its route in any direction passes a form with an atom on another element's site, and such routes weren't sought systematically. For B as an interstitial, in the perfect crystal: its lowest form also has Co of the clean cell over 0.7 Å from any site, as when the guest pushes an atom aside or takes its place. This cell is only 7.5 Å wide, so its energies depend on the coverage. ", "r²SCAN": -0.03, "PBEsol": 0.01, "RPBE": 0.1}, {"member": "C as an interstitial", "note": "In the perfect crystal its lowest form is C on Co and what that has displaced, which in r²SCAN is 0.90 eV under the lowest listed one with no antisite. For C as an interstitial, in the perfect crystal: its lowest form has an atom on another element's site, and might come apart. Such forms weren't sought systematically, so other cells may have one that was missed. In r²SCAN, at the relaxations' settings, it lies 0.82 eV under the lowest relaxed form with none, from which its barriers would be that much lower. Its routes don't pass that form, so its barriers assume equilibrium between the forms, and leaving it may take more. For C as an interstitial, in the perfect crystal: its lowest form also has Co of the clean cell over 0.7 Å from any site, as when the guest pushes an atom aside or takes its place. This cell is only 7.5 Å wide, so its energies depend on the coverage. ", "r²SCAN": -0.91, "PBEsol": -0.64, "RPBE": -0.92}, {"member": "O as an interstitial", "note": "This cell is only 7.5 Å wide, so its energies depend on the coverage. ", "r²SCAN": -2.37, "PBEsol": -2.16, "RPBE": -2.17}, {"member": "F as an interstitial", "note": "For F as an interstitial, in the perfect crystal: its lowest form also has Co of the clean cell over 0.7 Å from any site, as when the guest pushes an atom aside or takes its place. Its routes don't pass that form, so its barriers assume equilibrium between the forms, and leaving it may take more. This cell is only 7.5 Å wide, so its energies depend on the coverage. ", "r²SCAN": -1.82, "PBEsol": -1.69, "RPBE": -1.59}, {"member": "the Si interstitial", "note": "At the interface its lowest form is Si on Co and what that has displaced, which in r²SCAN is 0.65 eV under the lowest listed one with no antisite. In the perfect crystal its lowest form is Si on Co and what that has displaced, which in r²SCAN is 0.97 eV under the lowest listed one with no antisite. For the Si interstitial, at the interface: its lowest form has an atom on another element's site, and might come apart. For the Si interstitial, in the perfect crystal: its lowest form has an atom on another element's site, and might come apart. This cell is only 7.5 Å wide, so its energies depend on the coverage. ", "r²SCAN": -0.67, "PBEsol": -0.66, "RPBE": -0.59}, {"member": "the Co interstitial", "note": "For the Co interstitial, at the interface: the final single point at its highest point along [-101] is magnetic, which lowers it by 0.07 eV in r²SCAN, and it wasn't relaxed in that state. This cell is only 7.5 Å wide, so its energies depend on the coverage. ", "r²SCAN": 0.19, "PBEsol": 0.16, "RPBE": 0.2}], "agreement": {"margin": 0.05, "all methods": {"on_each_member's_sign": {"agree": 6, "disagree": 0, "too_close_to_tell": 1}, "on_each_pair's_order": {"agree": 20, "disagree": 0, "too_close_to_tell": 1}}, "PBEsol against r²SCAN": {"on_each_member's_sign": {"agree": 6, "disagree": 0, "too_close_to_tell": 1}, "on_each_pair's_order": {"agree": 20, "disagree": 0, "too_close_to_tell": 1}, "mean_difference": 0.11, "mean_absolute_difference_as_percent_of_the_mean_size": 11.0, "mean_absolute_difference_in_changes_between_members_as_percent_of_their_mean_size": 11.5}, "RPBE against r²SCAN": {"on_each_member's_sign": {"agree": 6, "disagree": 0, "too_close_to_tell": 1}, "on_each_pair's_order": {"agree": 21, "disagree": 0}, "mean_difference": 0.126, "mean_absolute_difference_as_percent_of_the_mean_size": 11.9, "mean_absolute_difference_in_changes_between_members_as_percent_of_their_mean_size": 10.8}}}, {"quantity": "migration barrier in the easiest direction less the perfect crystal's, in eV", "methods_and_checks": ["r²SCAN forms and saddles in the DFT code, from a learned potential's search, with the other methods as single points on those structures, scaled to their own lattices. They're at 0 K, with one defect in a small periodic cell. Each migration barrier counts from the lowest state in its own cell, so an interface that binds the mover can have a higher one than the crystal and still carry more. A migration barrier leaves out the cost of forming the defect. Antisites weren't sought beside a guest, while one of the host's own defects stands for any small group that was found with that atom less or more. Guests weren't tried inside the liner or cap. This sort missed its lab check, of activation energies along wires' interfaces. Differences between liners or caps were off by 0.39 eV, or 128% of their measured size. Real liners and caps are often amorphous, and ours are crystals. "], "members": [{"member": "H as an interstitial", "note": "This cell is only 7.5 Å wide, so its energies depend on the coverage. ", "r²SCAN": 1.25, "PBEsol": 1.06, "RPBE": 1.03}, {"member": "B as an interstitial", "note": "At the interface its lowest form is B on Co and what that has displaced, which in r²SCAN is 0.36 eV under the lowest listed one with no antisite. In the perfect crystal its lowest form is B on Co and what that has displaced, which in r²SCAN is 1.61 eV under the lowest listed one with no antisite. For B as an interstitial, at the interface: its lowest form has an atom on another element's site, and might come apart. Such forms weren't sought systematically, so other cells may have one that was missed. In r²SCAN, at the relaxations' settings, it lies 0.28 eV under the lowest relaxed form with none, from which its barriers would be that much lower. Its routes don't pass that form, so its barriers assume equilibrium between the forms, and leaving it may take more. For B as an interstitial, at the interface: its lowest form also has Co of the clean cell over 0.7 Å from any site, as when the guest pushes an atom aside or takes its place, or the other material flexes. For B as an interstitial, in the perfect crystal: its lowest form has an atom on another element's site, and might come apart. Such forms weren't sought systematically, so other cells may have one that was missed. In r²SCAN, at the relaxations' settings, it lies 1.57 eV under the lowest relaxed form with none, from which its barriers would be that much lower. Its routes don't pass that form, so its barriers assume equilibrium between the forms, and leaving it may take more. For B as an interstitial, in the perfect crystal: its route in any direction passes a form with an atom on another element's site, and such routes weren't sought systematically. For B as an interstitial, in the perfect crystal: its lowest form also has Co of the clean cell over 0.7 Å from any site, as when the guest pushes an atom aside or takes its place. This cell is only 7.5 Å wide, so its energies depend on the coverage. ", "r²SCAN": -1.01, "PBEsol": -0.98, "RPBE": -1.05}, {"member": "C as an interstitial", "note": "In the perfect crystal its lowest form is C on Co and what that has displaced, which in r²SCAN is 0.90 eV under the lowest listed one with no antisite. For C as an interstitial, in the perfect crystal: its lowest form has an atom on another element's site, and might come apart. Such forms weren't sought systematically, so other cells may have one that was missed. In r²SCAN, at the relaxations' settings, it lies 0.82 eV under the lowest relaxed form with none, from which its barriers would be that much lower. Its routes don't pass that form, so its barriers assume equilibrium between the forms, and leaving it may take more. For C as an interstitial, in the perfect crystal: its lowest form also has Co of the clean cell over 0.7 Å from any site, as when the guest pushes an atom aside or takes its place. This cell is only 7.5 Å wide, so its energies depend on the coverage. ", "r²SCAN": 0.1, "PBEsol": -0.08, "RPBE": 0.28}, {"member": "O as an interstitial", "note": "This cell is only 7.5 Å wide, so its energies depend on the coverage. ", "r²SCAN": 1.8, "PBEsol": 1.69, "RPBE": 1.7}, {"member": "F as an interstitial", "note": "For F as an interstitial, in the perfect crystal: its lowest form also has Co of the clean cell over 0.7 Å from any site, as when the guest pushes an atom aside or takes its place. Its routes don't pass that form, so its barriers assume equilibrium between the forms, and leaving it may take more. This cell is only 7.5 Å wide, so its energies depend on the coverage. ", "r²SCAN": -0.09, "PBEsol": -0.19, "RPBE": -0.05}, {"member": "the Si interstitial", "note": "At the interface its lowest form is Si on Co and what that has displaced, which in r²SCAN is 0.65 eV under the lowest listed one with no antisite. In the perfect crystal its lowest form is Si on Co and what that has displaced, which in r²SCAN is 0.97 eV under the lowest listed one with no antisite. For the Si interstitial, at the interface: its lowest form has an atom on another element's site, and might come apart. For the Si interstitial, in the perfect crystal: its lowest form has an atom on another element's site, and might come apart. This cell is only 7.5 Å wide, so its energies depend on the coverage. ", "r²SCAN": -0.6, "PBEsol": -0.47, "RPBE": -0.56}, {"member": "the Co interstitial", "note": "For the Co interstitial, at the interface: the final single point at its highest point along [-101] is magnetic, which lowers it by 0.07 eV in r²SCAN, and it wasn't relaxed in that state. This cell is only 7.5 Å wide, so its energies depend on the coverage. ", "r²SCAN": -0.2, "PBEsol": -0.14, "RPBE": -0.09}], "agreement": {"margin": 0.05, "all methods": {"on_each_member's_sign": {"agree": 5, "disagree": 1, "too_close_to_tell": 1}, "on_each_pair's_order": {"agree": 20, "disagree": 0, "too_close_to_tell": 1}}, "PBEsol against r²SCAN": {"on_each_member's_sign": {"agree": 6, "disagree": 1}, "on_each_pair's_order": {"agree": 20, "disagree": 0, "too_close_to_tell": 1}, "mean_difference": -0.0514, "mean_absolute_difference_as_percent_of_the_mean_size": 15.8, "mean_absolute_difference_in_changes_between_members_as_percent_of_their_mean_size": 12.7}, "RPBE against r²SCAN": {"on_each_member's_sign": {"agree": 6, "disagree": 0, "too_close_to_tell": 1}, "on_each_pair's_order": {"agree": 20, "disagree": 0, "too_close_to_tell": 1}, "mean_difference": 0.00143, "mean_absolute_difference_as_percent_of_the_mean_size": 14.5, "mean_absolute_difference_in_changes_between_members_as_percent_of_their_mean_size": 13.7}}}, {"quantity": "activation energy of that mover's dilute flux in the easiest direction less the perfect crystal's, in eV (with the segregation energy counted)", "methods_and_checks": ["r²SCAN forms and saddles in the DFT code, from a learned potential's search, with the other methods as single points on those structures, scaled to their own lattices. They're at 0 K, with one defect in a small periodic cell. Each migration barrier counts from the lowest state in its own cell, so an interface that binds the mover can have a higher one than the crystal and still carry more. A migration barrier leaves out the cost of forming the defect. Antisites weren't sought beside a guest, while one of the host's own defects stands for any small group that was found with that atom less or more. Guests weren't tried inside the liner or cap. This sort missed its lab check, of activation energies along wires' interfaces. Differences between liners or caps were off by 0.39 eV, or 128% of their measured size. Real liners and caps are often amorphous, and ours are crystals. "], "members": [{"member": "H as an interstitial", "note": "This cell is only 7.5 Å wide, so its energies depend on the coverage. ", "r²SCAN": -0.3, "PBEsol": -0.35, "RPBE": -0.28}, {"member": "B as an interstitial", "note": "At the interface its lowest form is B on Co and what that has displaced, which in r²SCAN is 0.36 eV under the lowest listed one with no antisite. In the perfect crystal its lowest form is B on Co and what that has displaced, which in r²SCAN is 1.61 eV under the lowest listed one with no antisite. For B as an interstitial, at the interface: its lowest form has an atom on another element's site, and might come apart. Such forms weren't sought systematically, so other cells may have one that was missed. In r²SCAN, at the relaxations' settings, it lies 0.28 eV under the lowest relaxed form with none, from which its barriers would be that much lower. Its routes don't pass that form, so its barriers assume equilibrium between the forms, and leaving it may take more. For B as an interstitial, at the interface: its lowest form also has Co of the clean cell over 0.7 Å from any site, as when the guest pushes an atom aside or takes its place, or the other material flexes. For B as an interstitial, in the perfect crystal: its lowest form has an atom on another element's site, and might come apart. Such forms weren't sought systematically, so other cells may have one that was missed. In r²SCAN, at the relaxations' settings, it lies 1.57 eV under the lowest relaxed form with none, from which its barriers would be that much lower. Its routes don't pass that form, so its barriers assume equilibrium between the forms, and leaving it may take more. For B as an interstitial, in the perfect crystal: its route in any direction passes a form with an atom on another element's site, and such routes weren't sought systematically. For B as an interstitial, in the perfect crystal: its lowest form also has Co of the clean cell over 0.7 Å from any site, as when the guest pushes an atom aside or takes its place. This cell is only 7.5 Å wide, so its energies depend on the coverage. ", "r²SCAN": -1.05, "PBEsol": -0.97, "RPBE": -0.94}, {"member": "C as an interstitial", "note": "In the perfect crystal its lowest form is C on Co and what that has displaced, which in r²SCAN is 0.90 eV under the lowest listed one with no antisite. For C as an interstitial, in the perfect crystal: its lowest form has an atom on another element's site, and might come apart. Such forms weren't sought systematically, so other cells may have one that was missed. In r²SCAN, at the relaxations' settings, it lies 0.82 eV under the lowest relaxed form with none, from which its barriers would be that much lower. Its routes don't pass that form, so its barriers assume equilibrium between the forms, and leaving it may take more. For C as an interstitial, in the perfect crystal: its lowest form also has Co of the clean cell over 0.7 Å from any site, as when the guest pushes an atom aside or takes its place. This cell is only 7.5 Å wide, so its energies depend on the coverage. ", "r²SCAN": -0.81, "PBEsol": -0.72, "RPBE": -0.64}, {"member": "O as an interstitial", "note": "This cell is only 7.5 Å wide, so its energies depend on the coverage. ", "r²SCAN": -0.57, "PBEsol": -0.47, "RPBE": -0.47}, {"member": "F as an interstitial", "note": "For F as an interstitial, in the perfect crystal: its lowest form also has Co of the clean cell over 0.7 Å from any site, as when the guest pushes an atom aside or takes its place. Its routes don't pass that form, so its barriers assume equilibrium between the forms, and leaving it may take more. This cell is only 7.5 Å wide, so its energies depend on the coverage. ", "r²SCAN": -1.91, "PBEsol": -1.88, "RPBE": -1.65}, {"member": "the Si interstitial", "note": "At the interface its lowest form is Si on Co and what that has displaced, which in r²SCAN is 0.65 eV under the lowest listed one with no antisite. In the perfect crystal its lowest form is Si on Co and what that has displaced, which in r²SCAN is 0.97 eV under the lowest listed one with no antisite. For the Si interstitial, at the interface: its lowest form has an atom on another element's site, and might come apart. For the Si interstitial, in the perfect crystal: its lowest form has an atom on another element's site, and might come apart. This cell is only 7.5 Å wide, so its energies depend on the coverage. ", "r²SCAN": -1.28, "PBEsol": -1.13, "RPBE": -1.14}, {"member": "the Co interstitial", "note": "For the Co interstitial, at the interface: the final single point at its highest point along [-101] is magnetic, which lowers it by 0.07 eV in r²SCAN, and it wasn't relaxed in that state. This cell is only 7.5 Å wide, so its energies depend on the coverage. ", "r²SCAN": -0.01, "PBEsol": 0.03, "RPBE": 0.1}], "agreement": {"margin": 0.05, "all methods": {"on_each_member's_sign": {"agree": 6, "disagree": 0, "too_close_to_tell": 1}, "on_each_pair's_order": {"agree": 21, "disagree": 0}}, "PBEsol against r²SCAN": {"on_each_member's_sign": {"agree": 6, "disagree": 0, "too_close_to_tell": 1}, "on_each_pair's_order": {"agree": 21, "disagree": 0}, "mean_difference": 0.0629, "mean_absolute_difference_as_percent_of_the_mean_size": 9.1, "mean_absolute_difference_in_changes_between_members_as_percent_of_their_mean_size": 9.7}, "RPBE against r²SCAN": {"on_each_member's_sign": {"agree": 6, "disagree": 0, "too_close_to_tell": 1}, "on_each_pair's_order": {"agree": 21, "disagree": 0}, "mean_difference": 0.13, "mean_absolute_difference_as_percent_of_the_mean_size": 15.3, "mean_absolute_difference_in_changes_between_members_as_percent_of_their_mean_size": 10.9}}}]}